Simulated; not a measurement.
{"series": "Adsorption of compounds of Al on Ru(0001), with a quarter layer of O in hcp hollows (2×2), beyond DFT", "what_changes": "the ligands", "about": "These values are gathered from the members' own records, and the series may have further members that aren't given here. A pair of members is compared in the methods that have both. The methods disagree on it if two put it in opposite orders, each by more than any stated margin, and it's otherwise too close to tell if one is within that margin. Signs are counted likewise. A percentage is null where the mean size is within the margin. Agreement between methods doesn't show that they're right.", "quantities": [{"quantity": "adsorption energy, in eV", "methods_and_checks": ["Plane-wave PAW DFT, with one adsorbate in a periodic slab's cell. A learned potential proposed the poses, r²SCAN+rVV10 relaxed the best, and the other functionals took its lowest structure, which they relaxed again on metals and left as it was elsewhere, so another form may be lower in them. Each value is for the lowest structure found in which the adsorbate stays whole, counted from the clean slab and the free adsorbate, and is negative for binding. A member that reacted in every start, or in effect in its lowest structure, is missing. Reactions weren't searched for and no barrier was calculated, so a member with no remark on a lower product may be only metastable too. Members can also differ in their cell, as each one's coverage shows, and unlike surfaces in their slab's thickness and in how fully they're ended. The methods beyond DFT are single points on r²SCAN+rVV10's structures. The RPA takes the whole slab and PBEsol's orbitals, and rSE adds renormalised single excitations. A CCSD(T)-corrected value is RPA+rSE's on the slab, or failing that r²SCAN+rVV10's, plus CCSD(T)'s difference from it on a capped cluster."], "members": [{"member": "AlCl3", "note": "1.0 per nm²; Al bonded to the surface's O at 1.79 Å; counted from the monomer, though its vapour can be largely dimers; in r²SCAN+rVV10 its class is unchecked against measurements; in RPA its class is unchecked against measurements", "RPA": -2.21, "r²SCAN+rVV10": -2.55, "rev-vdW-DF2": -2.2, "vdW-DF2": -1.96}, {"member": "AlMe2Cl", "note": "1.0 per nm²; Cl bonded to the surface's Ru at 2.45 Å; counted from the monomer, though its vapour can be largely dimers; in r²SCAN+rVV10 its class is unchecked against measurements; in RPA its class is unchecked against measurements", "RPA": -1.99, "r²SCAN+rVV10": -2.34, "rev-vdW-DF2": -2.03, "vdW-DF2": -1.75}, {"member": "AlMe3", "note": "1.0 per nm²; Al bonded to the surface's Ru at 2.61 Å, with 1 Al–C bond much stretched; counted from the monomer, though its vapour can be largely dimers; the search also met a lower product of a reaction, at -2.34 eV in r²SCAN+rVV10; in r²SCAN+rVV10 its class is unchecked against measurements; its own record has a doubt; in RPA its class is unchecked against measurements", "RPA": -1.37, "r²SCAN+rVV10": -1.83}], "agreement": {"margin": 0.05, "all methods": {"on_each_member's_sign": {"agree": 3, "disagree": 0}, "on_each_pair's_order": {"agree": 3, "disagree": 0}}, "r²SCAN+rVV10 against RPA": {"on_each_member's_sign": {"agree": 3, "disagree": 0}, "on_each_pair's_order": {"agree": 3, "disagree": 0}, "mean_difference": -0.383, "mean_absolute_difference_as_percent_of_the_mean_size": 20.6, "mean_absolute_difference_in_changes_between_members_as_percent_of_their_mean_size": 14.3}, "rev-vdW-DF2 against RPA": {"on_each_member's_sign": {"agree": 2, "disagree": 0}, "on_each_pair's_order": {"agree": 1, "disagree": 0}, "mean_difference": -0.015, "mean_absolute_difference_as_percent_of_the_mean_size": 1.2, "mean_absolute_difference_in_changes_between_members_as_percent_of_their_mean_size": 22.7}, "vdW-DF2 against RPA": {"on_each_member's_sign": {"agree": 2, "disagree": 0}, "on_each_pair's_order": {"agree": 1, "disagree": 0}, "mean_difference": 0.245, "mean_absolute_difference_as_percent_of_the_mean_size": 11.7, "mean_absolute_difference_in_changes_between_members_as_percent_of_their_mean_size": 4.5}}}]}